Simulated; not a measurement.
{"material": "F-43m GaP(110) on C2/m Lu₂Si₂O₇(110)", "family": "junctions of semiconductors and insulators", "design": {"substrate": "Lu2Si2O7", "film": "GaP", "fit": 1}, "method": "One abrupt interface between two stoichiometric slabs in vacuum, at 0 K, with the film strained to the substrate. Each crystal was relaxed beforehand in r²SCAN+rVV10 in VASP. The learned potential PET-MAD ranked its faces and endings, and with D3 chose the arrangement, and but for a ferromagnet set the film's thinning and inner displacements and each slab's far face, which DFT holds as they are. r²SCAN+rVV10 in our DFT code (PAW, 480 eV, dipole correction) relaxed up to 6 Å on each side of the interface, and the same atoms of each slab alone, for up to three pairs of endings. The values are those of the pair with the highest work of separation less what its two cuts cost in the potential. Band edges are those of the unstrained bulk crystals in HSE06, plus any spin–orbit shift from r²SCAN in VASP, lined up by the atoms' potentials in each slab's middle, and followed to the interface along any field there.", "check_against_measurements": {"summary": "The valence offsets were compared with published measurements on 103 pairs, whatever face was measured, and the conduction offsets on 40, many of them derived from measured gaps. They were 0.91 and 0.93 eV off (root mean square). Half of the valence offsets were within 0.38 eV, but 19 missed by over 1 eV, and the worst by 3.9 eV. Sorted afterwards, those with a face that is said to be made neutral by a partly filled plane, or with a warning of a field, did no better than predicting no change, and those with a gap of over 6 eV were about 1.2 eV off. The work and the dipole are unchecked. About a fifth of the library was added after this comparison: most of its magnets, ordered alloys and semimetals, every crystal of over 24 atoms, and those with Pr, Nd or a noble gas.", "properties": {"valence offset": {"bar": "missed, with a mean error in a change of 0.92 eV, against a bar of 0.35 and 1.76 for predicting no change", "least_change_taken_as_resolved": "0.95 eV"}, "conduction offset": {"bar": "missed, with a mean error in a change of 0.70 eV, against a bar of 0.35 and 1.42 for predicting no change", "least_change_taken_as_resolved": "0.95 eV"}}}, "known_limit": "Where our DFT code holds a lanthanide's 4f shell in the core, it uses pslibrary's PAW files with an added f projector. That projector was set by agreement with VASP, so a repeat in VASP isn't wholly independent. Our DFT code often warns that a k-mesh, which is shifted off Γ, lacks the crystal's symmetry. For 107 bulk crystals with that warning, the HSE06 gaps were within 0.1 eV of VASP's. Its effect on the slabs is untested.", "warnings": ["The 4f electrons of Lu are held in the core, as for a trivalent atom.", "Nothing tests whether the two crystals would react, or whether this interface could be grown. Other faces, endings or oxygen contents can give very different values."], "substrate": {"formula": "Lu2Si2O7", "space_group": "C2/m", "lattice_lengths_A": [6.701, 8.735, 4.699], "face": "(110)", "cells_in_the_ending": 1, "outer_planes_before_relaxing": "O₂, Lu at 0.4 Å, Si at 0.9 Å, O at 1.6 Å", "hse06_gap_eV": 6.72, "spin_orbit_coupling_included": true, "bare_ionisation_energy_eV": 8.27, "bare_electron_affinity_eV": 1.55}, "film": {"formula": "GaP", "space_group": "F-43m", "lattice_lengths_A": [5.434, 5.434, 5.434], "face": "(110)", "cells_in_the_ending": 1, "outer_planes_before_relaxing": "GaP, GaP at 1.9 Å", "hse06_gap_eV": 2.21, "spin_orbit_coupling_included": true, "bare_ionisation_energy_eV": 5.71, "bare_electron_affinity_eV": 3.5}, "fit": "5 cells of GaP(110) on 4 of Lu₂Si₂O₇(110), with [1-11] along [001], in 102.6 Å² and 276 atoms; the film is strained by +0.1% and −1.9% in the plane and +0.6% along its normal", "values": {"valence_offset_eV": 3.39, "conduction_offset_eV": -1.12, "work_of_separation_J_per_m2": 0.58, "shortest_distance_across_A": 2.09, "interface_dipole_eV": 0.83, "alignment": "straddling (type I), with the lower conduction edge in GaP and the higher valence edge in GaP"}, "standard_errors": {}, "definitions": {"valence_offset_eV": "The film's valence edge less the substrate's.", "conduction_offset_eV": "The film's conduction edge less the substrate's.", "work_of_separation_J_per_m2": "The energy to part the interface into two relaxed slabs, with the film still strained.", "shortest_distance_across_A": "The shortest distance between an atom of the substrate and one of the film.", "interface_dipole_eV": "How far joining raises the film's levels against the substrate's, from where a common vacuum level puts them."}, "search": ["the learned potential PET-MAD, with D3's dispersion, relaxed 32 placings, and has a work of separation of 0.55 J/m² for this one", "Lu₂Si₂O₇ ends, before relaxing and in one cell of its face, in O₂, Lu at 0.4 Å, Si at 0.9 Å, O at 1.6 Å", "GaP ends, before relaxing and in one cell of its face, in GaP, GaP at 1.9 Å"], "other_endings": [], "bonding": "shortest distance across 2.09 Å (Ga–O, the film's atom first); contacts within 1.17 times their covalent radii and 0.7 Å of both atoms' shortest: Ga–O 3.9 per nm² at 2.09–2.15 Å, P–Lu 4.9 per nm² at 2.82–3.37 Å, Ga–Lu 1.0 per nm² at 3.26 Å", "structure": {"cell_A": [[-9.399, 0.0, 0.0], [-3.291, -10.919, 0.0], [0.0, 0.0, 53.76]], "symbols": "O O Lu Si O O O Si Lu O O O O Lu Si O O O Si Lu O O O O Lu Si O O O Si Lu O O O O Lu Si O O O Si Lu O O O O Lu Si O O O Si Lu O O O O Lu Si O O O Si Lu O O O O Lu Si O O O Si Lu O O O O Lu Si O O O Si Lu O O O O Lu Si O O O Si Lu O O O O Lu Si O O O Si Lu O O O O Lu Si O O O Si Lu O O O O Lu Si O O O Si Lu O O O O Lu Si O O O Si Lu O O O O Lu Si O O O Si Lu O O O O Lu Si O O O Si Lu O O O O Lu Si O O O Si Lu O O Ga P Ga P Ga P Ga P Ga P Ga P Ga P Ga P Ga P Ga P Ga P Ga P Ga P Ga P Ga P Ga P Ga P Ga P Ga P Ga P Ga P Ga P Ga P Ga P Ga P Ga P Ga P Ga P Ga P Ga P Ga P Ga P Ga P Ga P Ga P Ga P Ga P Ga P Ga P Ga P Ga P Ga P Ga P Ga P Ga P Ga P Ga P Ga P Ga P Ga P", "substrate_atoms": 176, "positions_from_the_learned_potential_A": [[-5.94, -5.09, 7.36], [-9.09, -2.78, 7.1], [-7.59, -1.46, 7.76], [-5.23, -3.81, 8.02], [-6.35, -2.83, 8.78], [-4.27, -4.34, 9.27], [-8.28, -1.11, 9.71], [-8.45, -5.38, 10.4], [-6.84, -2.47, 10.87], [-5.7, -0.59, 11.19], [-7.55, -4.46, 11.4], [-5.41, -3.2, 12.48], [-7.98, -1.54, 12.5], [-6.11, -5.2, 12.91], [-4.49, -2.19, 13.36], [-5.41, -1.05, 14.09], [-8.46, -3.06, 14.53], [-6.8, -5.06, 14.96], [-7.73, -3.93, 15.69], [-6.11, -0.91, 16.14], [-4.24, -4.58, 16.55], [-6.8, -2.92, 16.57], [-4.71, -1.67, 17.72], [-7.27, -0.01, 17.74], [-5.4, -3.68, 18.16], [-8.48, -0.66, 18.6], [-8.7, -4.98, 19.33], [-7.75, -1.53, 19.77], [-6.1, -3.53, 20.21], [-7.03, -2.4, 20.93], [-4.7, -4.84, 21.38], [-8.23, -3.05, 21.79], [-6.1, -1.39, 21.81], [-8.67, -0.1, 23.0], [-5.78, -4.01, 23.13], [-4.61, -2.12, 23.44], [-7.07, -4.74, 23.77], [-7.96, -3.62, 24.54], [-10.41, -10.89, 25.11], [-5.06, -1.61, 25.5], [-6.25, -0.76, 26.23], [-8.57, -3.21, 26.48], [-7.15, -1.86, 26.94], [-5.35, -4.75, 26.55], [-10.64, -5.09, 7.36], [-4.39, -2.78, 7.1], [-2.89, -1.46, 7.76], [-9.93, -3.81, 8.02], [-1.65, -2.83, 8.78], [-8.97, -4.34, 9.27], [-3.58, -1.11, 9.71], [-3.75, -5.38, 10.4], [-2.14, -2.47, 10.87], [-1.0, -0.59, 11.19], [-2.85, -4.46, 11.4], [-10.11, -3.2, 12.48], [-3.28, -1.54, 12.5], [-10.81, -5.2, 12.91], [-9.19, -2.19, 13.36], [-0.71, -1.05, 14.09], [-3.76, -3.06, 14.53], [-2.1, -5.06, 14.96], [-3.03, -3.93, 15.69], [-1.41, -0.91, 16.14], [-8.94, -4.58, 16.55], [-2.1, -2.92, 16.57], [-9.41, -1.67, 17.72], [-2.57, -0.01, 17.74], [-10.1, -3.68, 18.16], [-3.78, -0.66, 18.6], [-4.0, -4.98, 19.33], [-3.05, -1.53, 19.77], [-1.4, -3.53, 20.21], [-2.33, -2.4, 20.93], [-9.4, -4.84, 21.38], [-3.53, -3.05, 21.79], [-1.4, -1.39, 21.81], [-3.98, -0.12, 22.86], [-10.53, -3.98, 23.08], [-9.4, -2.13, 23.4], [-2.34, -4.65, 23.93], [-3.23, -3.49, 24.65], [-2.58, -0.55, 24.87], [-9.96, -1.99, 25.53], [-1.61, -0.89, 26.17], [-4.03, -3.17, 26.65], [-2.44, -1.7, 27.34], [-9.43, -5.09, 27.06], [-5.23, -10.55, 7.36], [-8.38, -8.24, 7.1], [-6.89, -6.92, 7.76], [-4.53, -9.27, 8.02], [-5.64, -8.29, 8.78], [-3.57, -9.8, 9.27], [-7.58, -6.57, 9.71], [-7.75, -10.83, 10.4], [-6.13, -7.93, 10.87], [-5.0, -6.05, 11.19], [-6.84, -9.92, 11.4], [-4.71, -8.66, 12.48], [-7.27, -7.0, 12.5], [-5.4, -10.66, 12.91], [-3.78, -7.65, 13.36], [-4.71, -6.51, 14.09], [-7.75, -8.52, 14.53], [-6.1, -10.52, 14.96], [-7.03, -9.39, 15.69], [-5.4, -6.37, 16.14], [-3.53, -10.04, 16.55], [-6.1, -8.38, 16.57], [-4.0, -7.13, 17.72], [-6.57, -5.47, 17.74], [-4.7, -9.14, 18.16], [-7.78, -6.12, 18.6], [-8.0, -10.44, 19.33], [-7.05, -6.99, 19.77], [-5.39, -8.99, 20.21], [-6.32, -7.86, 20.93], [-4.0, -10.3, 21.38], [-7.53, -8.51, 21.79], [-5.39, -6.85, 21.81], [-7.93, -5.61, 22.72], [-5.12, -9.49, 23.17], [-3.99, -7.58, 23.4], [-6.36, -10.22, 23.93], [-7.23, -9.11, 24.76], [-6.67, -6.03, 24.72], [-4.49, -7.16, 25.52], [-5.7, -6.2, 26.05], [-7.92, -8.65, 26.78], [-6.49, -7.02, 27.19], [-4.18, -10.45, 26.51], [-9.93, -10.55, 7.36], [-3.68, -8.24, 7.1], [-2.19, -6.92, 7.76], [-9.23, -9.27, 8.02], [-10.34, -8.29, 8.78], [-8.27, -9.8, 9.27], [-2.88, -6.57, 9.71], [-12.45, -10.83, 10.4], [-10.83, -7.93, 10.87], [-9.7, -6.05, 11.19], [-11.54, -9.92, 11.4], [-9.41, -8.66, 12.48], [-2.57, -7.0, 12.5], [-10.1, -10.66, 12.91], [-8.48, -7.65, 13.36], [-9.41, -6.51, 14.09], [-3.05, -8.52, 14.53], [-10.8, -10.52, 14.96], [-11.72, -9.39, 15.69], [-10.1, -6.37, 16.14], [-8.23, -10.04, 16.55], [-10.8, -8.38, 16.57], [-8.7, -7.13, 17.72], [-1.87, -5.47, 17.74], [-9.4, -9.14, 18.16], [-3.08, -6.12, 18.6], [-3.3, -10.44, 19.33], [-2.35, -6.99, 19.77], [-10.09, -8.99, 20.21], [-11.02, -7.86, 20.93], [-8.69, -10.3, 21.38], [-2.83, -8.51, 21.79], [-10.09, -6.85, 21.81], [-3.26, -5.59, 22.97], [-9.8, -9.39, 23.07], [-8.59, -7.58, 23.46], [-11.04, -10.01, 23.9], [-11.91, -8.81, 24.57], [-11.07, -5.62, 25.06], [-9.14, -7.33, 25.59], [-10.25, -6.33, 26.29], [-3.3, -8.59, 26.54], [-11.21, -7.26, 27.17], [-8.96, -10.55, 27.29], [-6.46, -10.39, 46.05], [-2.29, -1.49, 46.66], [-2.99, -2.43, 44.6], [-5.44, -9.0, 44.5], [-6.25, -10.09, 42.57], [-2.21, -1.38, 42.61], [-2.99, -2.43, 40.66], [-5.43, -9.0, 40.66], [-6.23, -10.07, 38.73], [-2.19, -1.36, 38.73], [-2.99, -2.43, 36.8], [-5.43, -9.0, 36.8], [-6.23, -10.07, 34.86], [-2.19, -1.36, 34.87], [-3.0, -2.45, 32.95], [-5.44, -8.97, 32.97], [-6.23, -10.05, 31.05], [-2.06, -1.27, 31.15], [-2.84, -2.32, 29.3], [-5.51, -9.15, 29.0], [-3.27, -6.02, 46.05], [-11.78, -8.05, 46.66], [-3.09, -8.99, 44.6], [-2.24, -4.64, 44.5], [-3.05, -5.72, 42.57], [-11.7, -7.93, 42.61], [-3.08, -8.98, 40.66], [-2.23, -4.63, 40.66], [-3.04, -5.71, 38.73], [-11.68, -7.91, 38.73], [-3.08, -8.98, 36.8], [-2.23, -4.63, 36.8], [-3.04, -5.71, 34.86], [-11.68, -7.91, 34.87], [-3.11, -9.0, 33.0], [-2.24, -4.64, 32.91], [-3.12, -5.62, 30.93], [-11.73, -7.84, 31.12], [-3.28, -9.31, 29.67], [-2.47, -4.59, 28.93], [-9.47, -1.65, 46.05], [-8.58, -3.68, 46.66], [-9.29, -4.62, 44.6], [-8.44, -0.27, 44.5], [-9.25, -1.35, 42.57], [-8.5, -3.56, 42.61], [-9.29, -4.61, 40.66], [-8.44, -0.27, 40.66], [-9.24, -1.34, 38.73], [-8.48, -3.54, 38.73], [-9.29, -4.61, 36.8], [-8.44, -0.27, 36.8], [-9.24, -1.34, 34.86], [-8.48, -3.54, 34.87], [-9.27, -4.58, 32.86], [-8.4, -0.28, 32.96], [-9.13, -1.36, 31.0], [-8.5, -3.62, 30.8], [-9.64, -5.1, 29.09], [-8.49, -0.36, 28.99], [-9.57, -8.2, 46.05], [-8.68, -10.23, 46.66], [-6.09, -0.25, 44.6], [-8.54, -6.82, 44.5], [-9.35, -7.9, 42.57], [-8.6, -10.11, 42.61], [-6.09, -0.25, 40.66], [-8.53, -6.82, 40.66], [-9.33, -7.89, 38.73], [-8.58, -10.09, 38.73], [-6.09, -0.25, 36.8], [-8.53, -6.82, 36.8], [-9.33, -7.89, 34.86], [-8.58, -10.09, 34.87], [-6.06, -0.3, 32.96], [-8.54, -6.79, 32.98], [-9.38, -7.99, 31.17], [-8.57, -10.13, 31.06], [-6.16, -0.31, 29.17], [-8.7, -7.2, 29.15], [-6.37, -3.83, 46.05], [-5.48, -5.86, 46.66], [-6.19, -6.8, 44.6], [-5.34, -2.45, 44.5], [-6.15, -3.53, 42.57], [-5.4, -5.74, 42.61], [-6.18, -6.8, 40.66], [-5.34, -2.45, 40.66], [-6.14, -3.52, 38.73], [-5.38, -5.73, 38.73], [-6.18, -6.8, 36.8], [-5.34, -2.45, 36.8], [-6.14, -3.52, 34.86], [-5.38, -5.73, 34.87], [-6.2, -6.77, 32.92], [-5.35, -2.51, 32.91], [-6.12, -3.51, 30.88], [-5.44, -5.73, 30.94], [-6.41, -7.04, 29.24], [-5.15, -2.39, 29.08]], "relaxed_positions_A": [[-5.94, -5.09, 7.36], [-9.09, -2.78, 7.1], [-7.59, -1.46, 7.76], [-5.23, -3.81, 8.02], [-6.35, -2.83, 8.78], [-4.27, -4.34, 9.27], [-8.28, -1.11, 9.71], [-8.45, -5.38, 10.4], [-6.84, -2.47, 10.87], [-5.7, -0.59, 11.19], [-7.55, -4.46, 11.4], [-5.41, -3.2, 12.48], [-7.98, -1.54, 12.5], [-6.11, -5.2, 12.91], [-4.49, -2.19, 13.36], [-5.41, -1.05, 14.09], [-8.46, -3.06, 14.53], [-6.8, -5.06, 14.96], [-7.73, -3.93, 15.69], [-6.11, -0.91, 16.14], [-4.24, -4.58, 16.55], [-6.8, -2.92, 16.57], [-4.71, -1.67, 17.72], [-7.27, -0.01, 17.74], [-5.4, -3.68, 18.16], [-8.48, -0.66, 18.6], [-8.7, -4.98, 19.33], [-7.75, -1.53, 19.77], [-6.1, -3.53, 20.21], [-7.03, -2.4, 20.93], [-4.7, -4.84, 21.38], [-8.23, -3.05, 21.79], [-6.1, -1.39, 21.81], [-8.68, -0.11, 22.96], [-5.79, -4.0, 23.08], [-4.61, -2.12, 23.41], [-7.07, -4.73, 23.75], [-7.97, -3.6, 24.52], [-10.39, -10.89, 25.05], [-5.08, -1.64, 25.46], [-6.25, -0.77, 26.18], [-8.58, -3.21, 26.45], [-7.19, -1.83, 26.89], [-5.24, -4.79, 26.52], [-10.64, -5.09, 7.36], [-4.39, -2.78, 7.1], [-2.89, -1.46, 7.76], [-9.93, -3.81, 8.02], [-1.65, -2.83, 8.78], [-8.97, -4.34, 9.27], [-3.58, -1.11, 9.71], [-3.75, -5.38, 10.4], [-2.14, -2.47, 10.87], [-1.0, -0.59, 11.19], [-2.85, -4.46, 11.4], [-10.11, -3.2, 12.48], [-3.28, -1.54, 12.5], [-10.81, -5.2, 12.91], [-9.19, -2.19, 13.36], [-0.71, -1.05, 14.09], [-3.76, -3.06, 14.53], [-2.1, -5.06, 14.96], [-3.03, -3.93, 15.69], [-1.41, -0.91, 16.14], [-8.94, -4.58, 16.55], [-2.1, -2.92, 16.57], [-9.41, -1.67, 17.72], [-2.57, -0.01, 17.74], [-10.1, -3.68, 18.16], [-3.78, -0.66, 18.6], [-4.0, -4.98, 19.33], [-3.05, -1.53, 19.77], [-1.4, -3.53, 20.21], [-2.33, -2.4, 20.93], [-9.4, -4.84, 21.38], [-3.53, -3.05, 21.79], [-1.4, -1.39, 21.81], [-4.0, -0.12, 22.83], [-10.53, -3.97, 23.04], [-9.4, -2.14, 23.36], [-2.35, -4.65, 23.88], [-3.24, -3.49, 24.6], [-2.59, -0.55, 24.83], [-9.94, -1.98, 25.47], [-1.61, -0.89, 26.12], [-4.01, -3.17, 26.59], [-2.44, -1.72, 27.27], [-9.44, -5.09, 26.99], [-5.23, -10.55, 7.36], [-8.38, -8.24, 7.1], [-6.89, -6.92, 7.76], [-4.53, -9.27, 8.02], [-5.64, -8.29, 8.78], [-3.57, -9.8, 9.27], [-7.58, -6.57, 9.71], [-7.75, -10.83, 10.4], [-6.13, -7.93, 10.87], [-5.0, -6.05, 11.19], [-6.84, -9.92, 11.4], [-4.71, -8.66, 12.48], [-7.27, -7.0, 12.5], [-5.4, -10.66, 12.91], [-3.78, -7.65, 13.36], [-4.71, -6.51, 14.09], [-7.75, -8.52, 14.53], [-6.1, -10.52, 14.96], [-7.03, -9.39, 15.69], [-5.4, -6.37, 16.14], [-3.53, -10.04, 16.55], [-6.1, -8.38, 16.57], [-4.0, -7.13, 17.72], [-6.57, -5.47, 17.74], [-4.7, -9.14, 18.16], [-7.78, -6.12, 18.6], [-8.0, -10.44, 19.33], [-7.05, -6.99, 19.77], [-5.39, -8.99, 20.21], [-6.32, -7.86, 20.93], [-4.0, -10.3, 21.38], [-7.53, -8.51, 21.79], [-5.39, -6.85, 21.81], [-7.97, -5.61, 22.72], [-5.12, -9.48, 23.12], [-3.99, -7.59, 23.37], [-6.37, -10.21, 23.88], [-7.24, -9.1, 24.72], [-6.65, -6.01, 24.7], [-4.49, -7.21, 25.47], [-5.68, -6.22, 26.01], [-7.92, -8.65, 26.71], [-6.51, -7.04, 27.13], [-4.18, -10.45, 26.47], [-9.93, -10.55, 7.36], [-3.68, -8.24, 7.1], [-2.19, -6.92, 7.76], [-9.23, -9.27, 8.02], [-10.34, -8.29, 8.78], [-8.27, -9.8, 9.27], [-2.88, -6.57, 9.71], [-12.45, -10.83, 10.4], [-10.83, -7.93, 10.87], [-9.7, -6.05, 11.19], [-11.54, -9.92, 11.4], [-9.41, -8.66, 12.48], [-2.57, -7.0, 12.5], [-10.1, -10.66, 12.91], [-8.48, -7.65, 13.36], [-9.41, -6.51, 14.09], [-3.05, -8.52, 14.53], [-10.8, -10.52, 14.96], [-11.72, -9.39, 15.69], [-10.1, -6.37, 16.14], [-8.23, -10.04, 16.55], [-10.8, -8.38, 16.57], [-8.7, -7.13, 17.72], [-1.87, -5.47, 17.74], [-9.4, -9.14, 18.16], [-3.08, -6.12, 18.6], [-3.3, -10.44, 19.33], [-2.35, -6.99, 19.77], [-10.09, -8.99, 20.21], [-11.02, -7.86, 20.93], [-8.69, -10.3, 21.38], [-2.83, -8.51, 21.79], [-10.09, -6.85, 21.81], [-3.28, -5.6, 22.93], [-9.8, -9.38, 23.02], [-8.6, -7.59, 23.42], [-11.05, -10.02, 23.85], [-11.93, -8.82, 24.52], [-11.07, -5.63, 25.0], [-9.14, -7.34, 25.54], [-10.25, -6.33, 26.23], [-3.28, -8.61, 26.49], [-11.21, -7.26, 27.11], [-8.94, -10.54, 27.23], [-6.46, -10.39, 46.03], [-2.29, -1.5, 46.64], [-2.99, -2.44, 44.58], [-5.43, -9.01, 44.49], [-6.25, -10.09, 42.55], [-2.21, -1.38, 42.59], [-2.99, -2.43, 40.65], [-5.43, -9.0, 40.65], [-6.23, -10.08, 38.71], [-2.19, -1.36, 38.71], [-2.99, -2.43, 36.78], [-5.43, -9.0, 36.78], [-6.23, -10.08, 34.85], [-2.19, -1.36, 34.85], [-3.0, -2.45, 32.93], [-5.45, -8.97, 32.95], [-6.23, -10.05, 31.02], [-2.06, -1.27, 31.11], [-2.87, -2.34, 29.28], [-5.51, -9.16, 28.95], [-3.27, -6.02, 46.03], [-11.78, -8.05, 46.64], [-3.09, -8.99, 44.58], [-2.24, -4.64, 44.49], [-3.05, -5.72, 42.55], [-11.7, -7.93, 42.59], [-3.08, -8.98, 40.65], [-2.23, -4.64, 40.65], [-3.04, -5.71, 38.71], [-11.68, -7.91, 38.71], [-3.08, -8.98, 36.78], [-2.23, -4.64, 36.78], [-3.04, -5.71, 34.85], [-11.68, -7.91, 34.85], [-3.11, -9.0, 32.98], [-2.24, -4.64, 32.89], [-3.11, -5.61, 30.91], [-11.72, -7.83, 31.09], [-3.3, -9.31, 29.67], [-2.47, -4.61, 28.89], [-9.47, -1.65, 46.03], [-8.58, -3.68, 46.64], [-9.29, -4.62, 44.58], [-8.44, -0.27, 44.49], [-9.25, -1.35, 42.55], [-8.5, -3.56, 42.59], [-9.29, -4.62, 40.65], [-8.44, -0.27, 40.65], [-9.24, -1.34, 38.71], [-8.48, -3.55, 38.71], [-9.29, -4.62, 36.78], [-8.44, -0.27, 36.78], [-9.24, -1.34, 34.85], [-8.48, -3.55, 34.85], [-9.27, -4.58, 32.84], [-8.4, -0.29, 32.93], [-9.14, -1.35, 30.96], [-8.5, -3.62, 30.76], [-9.62, -5.1, 29.08], [-8.5, -0.33, 28.93], [-9.57, -8.21, 46.03], [-8.68, -10.23, 46.64], [-6.09, -0.25, 44.58], [-8.54, -6.82, 44.49], [-9.35, -7.91, 42.55], [-8.6, -10.12, 42.59], [-6.09, -0.25, 40.65], [-8.53, -6.82, 40.65], [-9.33, -7.89, 38.71], [-8.58, -10.1, 38.71], [-6.09, -0.25, 36.78], [-8.53, -6.82, 36.78], [-9.33, -7.89, 34.85], [-8.58, -10.1, 34.85], [-6.07, -0.3, 32.95], [-8.54, -6.79, 32.95], [-9.38, -7.99, 31.13], [-8.57, -10.14, 31.03], [-6.17, -0.3, 29.14], [-8.69, -7.2, 29.11], [-6.37, -3.84, 46.03], [-5.48, -5.87, 46.64], [-6.19, -6.81, 44.58], [-5.34, -2.46, 44.49], [-6.15, -3.54, 42.55], [-5.4, -5.75, 42.59], [-6.18, -6.8, 40.65], [-5.34, -2.45, 40.65], [-6.14, -3.53, 38.71], [-5.38, -5.73, 38.71], [-6.18, -6.8, 36.78], [-5.34, -2.45, 36.78], [-6.14, -3.53, 34.85], [-5.38, -5.73, 34.85], [-6.19, -6.77, 32.9], [-5.36, -2.51, 32.89], [-6.12, -3.51, 30.86], [-5.43, -5.73, 30.91], [-6.4, -7.05, 29.23], [-5.18, -2.39, 29.03]], "largest_force_eV_per_A": 0.038}, "run_times": ["structure search with the learned potential PET-MAD and D3 (276 atoms): 827 s on 16 vCPUs (AMD EPYC).", "r²SCAN+rVV10 potentials and edges of a bulk crystal in our DFT code (11 atoms): 4 s on 16 vCPUs (AMD EPYC).", "HSE06 band edges of a bulk crystal in our DFT code (11 atoms): 17 s on 16 vCPUs (AMD EPYC).", "r²SCAN+rVV10 potentials and edges of a bulk crystal in our DFT code (2 atoms): 3 s on 16 vCPUs (AMD EPYC).", "HSE06 band edges of a bulk crystal in our DFT code (2 atoms): 8 s on 16 vCPUs (Intel Xeon).", "r²SCAN+rVV10 relaxation of a slab in our DFT code, 2 runs (176 to 276 atoms): 1,054 to 2,757 s each on 16 vCPUs (AMD EPYC, Intel Xeon).", "r²SCAN+rVV10 single point of a slab in our DFT code (276 atoms): 557 s on 60 vCPUs (AMD EPYC).", "r²SCAN+rVV10 single point of a slab in our DFT code (176 atoms): 536 s on 16 vCPUs (Intel Xeon).", "r²SCAN+rVV10 relaxation of a slab in our DFT code (100 atoms): 36 s on 16 vCPUs (AMD EPYC).", "r²SCAN+rVV10 single point of a slab in our DFT code (100 atoms): 83 s on 16 vCPUs (Intel Xeon)."]}